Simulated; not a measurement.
{"reaction": "ScCl3 + GeH4 → ScHCl2 + GeH3Cl", "what": "Exchange of ligands in the gas: Cl on Sc changes places with H on the Ge of GeH4.", "about": "One reaction of two uncharged molecules in the gas. The first is a precursor for atomic layer or chemical vapour deposition, a fragment of one or the product of its earlier exchanges, and the other a co-reactant, etchant, by-product or radical that it may meet. Such reactions run where doses overlap, and are only analogues of those on a surface. The reaction was listed by rule, so the same pair may react faster in another way, and its molecules may never have been made. Each is taken as a monomer, though some, such as BH3 and many of Al's, dimerise. Formulas show which atoms are joined, and no multiple bonds.", "method": {"program": "PySCF 2.15.1, in Gaussian basis sets with density fitting. Elements beyond Kr have scalar-relativistic core potentials, and lighter ones no relativity.", "search": "The learned potential OrbMol-v2 searched each molecule's shapes, conformers and spins. It sought the path from random guesses with the bonds half made, and by drawing the free molecules together, and followed each saddle down on both sides. Isomers of one complex are taken to interconvert freely.", "structures": "The lowest few forms of each molecule and the lowest path's saddles were relaxed in ωB97X-D3(BJ), in def2-TZVP with def2-SVP on C and H. So were that path's intermediates, and the reactants' complex and the deepest one where the potential binds them by over 34 kJ/mol, in one whole spin. That functional also gave the harmonic vibrations (by finite differences), the dipoles, the Mayer bond orders and the Hirshfeld charges, whose free atoms are spherical, spin-restricted Hartree–Fock ones.", "energies": "Single points on those structures in def2-TZVPD, with no counterpoise correction. ωB97M-V is the main method, and each molecule has the spin that is lowest in it. Open shells are unrestricted, and so is a singlet saddle, pair's complex or molecule with a partly filled d shell, where ωB97X-D3(BJ) finds that lower. Those states were tested for stability only in that functional, from which the others start. The d⁰ molecules of Cr, Ru and Os were tested too, unless a doubt says otherwise, but are taken as open shells only where all four functionals prefer that by 8 kJ/mol or more, since exact exchange favours it. Other singlet molecules are restricted and untested. r²SCAN has no exact exchange, and usually puts barriers too low. Spin–orbit coupling is left out, but for the levels of free O, OH and halogen atoms, which are from separate first-order PBE0 runs in our DFT code.", "CCSD(T)": "On restricted Hartree–Fock orbitals with a frozen core, in def2-TZVPP, plus MP2's change on going to def2-QZVPP. It isn't extrapolated to a complete basis. Transition metals' outer s and p shells, and the d shells of Ga to Br and In to I, are correlated in these valence bases with no counterpoise correction, which overbinds their saddles and complexes (by up to 26 kJ/mol, or 39%, in a few tests in MP2).", "thermal_terms": "Ideal gases at 1 bar, of rigid rotors with unscaled harmonic vibrations, each in one conformer. The entropy of modes under about 100 cm⁻¹ is damped by Grimme's formula. All the methods share these terms.", "rates": "Transition-state theory from the free reactants over each saddle, with Eckart's tunnelling. That is in series with their meeting, as hard spheres 5 Å across, and with the products' parting, by detailed balance with such a meeting (or for a single product, with its falling apart at kT/h). They're forward rates, in the limit of high pressure, with any complex in a steady state. An error of 10 kJ/mol changes one eightfold at 300 °C. The shared entropies' error can be tenfold too, and isn't in the spread."}, "known_errors": ["Against measurements on small molecules, ωB97M-V missed three of our five marks. Its reaction enthalpies are off by 7 kJ/mol on average (8%) in 27 cases with no transition metal, which passed, and by 20 (24%) in 14 with one, which missed. Its 16 rates of abstraction are off threefold on average, which passed. Its 12 other rates are off twentyfold, and their changes between like cases by 106%, which missed. The worst are its only two of transition metals: Ti(NMe2)4 with NH3 is ten million times too slow, for no known reason, and Fe(CO)4 with H2, which changes spin, 20,000 times too fast. Its 20 activation energies are off by 7 kJ/mol (42%), which missed. In that order CCSD(T), which lacks that Ti case, is off by 6%, 16%, elevenfold, eightfold and 21%. Four more cases have no calculated rate. Nearly all the rates are of silanes and germanes, and none is of Mo, W, Ru, Rh or Ir, nor of an exchange between centres, a silylation, an addition to an oxo or a transfer of O.", "In 47 random cases with a rate, most of them small, a separate search from other random starts gave one over ten times higher in 1 (2%), by 300,000 times, and over ten times lower in 2.", "DFT refines only the potential's lowest saddle for a stage, unless that fails. "], "molecules": {"ScCl3": {"spin": "singlet", "reacting_bonds": ["Sc–Cl 2.27 Å, order 1.09"], "charges_e": ["Sc +0.70"], "dipole_D": 0.01, "symmetry_number": 6}, "GeH4": {"spin": "singlet", "reacting_bonds": ["Ge–H 1.53 Å, order 0.96"], "charges_e": ["Ge +0.24"], "dipole_D": 0.0, "symmetry_number": 12}, "ScHCl2": {"spin": "singlet", "reacting_bonds": ["Sc–H 1.79 Å, order 0.96"], "charges_e": ["Sc +0.71"], "dipole_D": 0.46, "symmetry_number": 2}, "GeH3Cl": {"spin": "singlet", "reacting_bonds": ["Ge–Cl 2.15 Å, order 1.01"], "charges_e": ["Ge +0.33"], "dipole_D": 2.04, "symmetry_number": 3}}, "reaction_enthalpy_at_298_K_kJ_mol": {"ωB97M-V": 148.9, "PW6B95-D3(BJ)": 155.5, "PBE0-D3(BJ)": 155.7, "r²SCAN-D4": 163.9, "CCSD(T)": 161.3, "range": "15.0 kJ/mol, 10% of their mean size", "signs": "agree"}, "of_which_zero_point_kJ_mol": -3.6, "reaction_entropy_at_298_K_J_mol_K": 25.7, "ωB97M-V_reaction_free_energy_at_1_bar_kJ_mol": {"100 °C": 138.9, "200 °C": 135.6, "300 °C": 132.2, "400 °C": 128.6}, "paths": [{"whole_spin": "singlet", "tries": 64, "path": "The lowest found. A lower one may exist.", "stages": [{"no_barrier": "On the potential the free products can fall together into the reactants' complex with no barrier. ωB97X-D3(BJ) single points at 22 places on that approach, from +0 to -220 kJ/mol over those molecules in their lowest spins, show none over 4 kJ/mol, though one between two of them wouldn't show, and that functional and basis tend to bind more than ωB97M-V does."}], "lowest_complexes_found": [{"what": "the reactants' complex", "enthalpy_over_the_free_reactants_at_298_K_kJ_mol": {"ωB97M-V": -40.1, "PW6B95-D3(BJ)": -41.5, "PBE0-D3(BJ)": -41.6, "r²SCAN-D4": -40.3, "range": "1.5 kJ/mol, 4% of their mean size", "signs": "agree"}, "entropy_at_298_K_J_mol_K": -110.3, "parting": ["Sc–Cl 2.29 Å, order 1.04", "Ge–H 1.57 Å, order 0.71"], "forming": ["Sc–H 2.09 Å, order 0.24", "Ge–Cl 3.64 Å, order 0.00"], "other_bonds_between_the_two": ["Sc–Ge 3.15 Å, order 0.22"], "charge_on_the_first_reactants_atoms_e": -0.23}]}], "rates": {"no_saddle": "The methods enter only by the reaction's free energy, so their agreement says nothing of the rate's error.", "°C": [100, 200, 300, 400], "log10_rate_constant_cm3_per_molecule_and_s": {"ωB97M-V": [-29.0, -24.5, -21.5, -19.4], "PW6B95-D3(BJ)": [-29.9, -25.2, -22.1, -19.9], "PBE0-D3(BJ)": [-29.9, -25.2, -22.1, -19.9], "r²SCAN-D4": [-31.1, -26.1, -22.9, -20.6], "CCSD(T)": [-30.7, -25.8, -22.6, -20.3], "range": [2.1, 1.6, 1.4, 1.2]}, "ωB97M-V_log10_chance_per_collision": [-19.5, -15.0, -12.1, -10.0], "ωB97M-V_limited_at_300_°C_by": "the products' parting, so this is only a ceiling, and the need to line up can make the real rate far lower"}, "run_times": ["search over shapes, conformers and spins, with the learned potential OrbMol-v2, 4 runs (4 to 5 atoms): 10 to 12 s each on 4 vCPUs (AMD EPYC, Intel Xeon).", "ωB97X-D3(BJ) relaxations and vibrations, and single points in four functionals, in PySCF (4 atoms): 77 s on 8 vCPUs (AMD EPYC).", "ωB97X-D3(BJ) relaxations and vibrations, and single points in four functionals, in PySCF, 3 runs (4 to 5 atoms): 24 to 82 s each on 4 vCPUs (AMD EPYC).", "search for a reaction's path, with the learned potential OrbMol-v2 (9 atoms): 158 s on 16 vCPUs (AMD EPYC).", "ωB97X-D3(BJ) single points along a path, in PySCF (9 atoms): 209 s on 8 vCPUs (AMD EPYC).", "ωB97X-D3(BJ) relaxation of a complex, its vibrations, and single points in four functionals, in PySCF (9 atoms): 719 s on 8 vCPUs (AMD EPYC).", "CCSD(T) in a triple-zeta basis, and MP2 in that and a quadruple-zeta one, in PySCF (4 atoms): 182 s on 8 vCPUs (AMD EPYC).", "CCSD(T) in a triple-zeta basis, and MP2 in that and a quadruple-zeta one, in PySCF, 3 runs (4 to 5 atoms): 41 to 91 s each on 4 vCPUs (AMD EPYC)."]}